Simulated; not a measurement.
{"material": "F-43m CdSe(110) on P3₁21 Te(10-10)", "family": "junctions of semiconductors and insulators", "design": {"substrate": "Te", "film": "CdSe F-43m", "fit": 1}, "method": "One abrupt interface between two stoichiometric slabs in vacuum, at 0 K, with the film strained to the substrate. Each crystal was relaxed beforehand in r²SCAN+rVV10 in VASP. The learned potential PET-MAD ranked its faces and endings, and with D3 chose the arrangement, and but for a ferromagnet set the film's thinning and inner displacements and each slab's far face, which DFT holds as they are. r²SCAN+rVV10 in our DFT code (PAW, 480 eV, dipole correction) relaxed up to 6 Å on each side of the interface, and the same atoms of each slab alone, for up to three pairs of endings. The values are those of the pair with the highest work of separation less what its two cuts cost in the potential. Band edges are those of the unstrained bulk crystals in HSE06, plus any spin–orbit shift from r²SCAN in VASP, lined up by the atoms' potentials in each slab's middle, and followed to the interface along any field there.", "check_against_measurements": {"summary": "The valence offsets were compared with published measurements on 103 pairs, whatever face was measured, and the conduction offsets on 40, many of them derived from measured gaps. They were 0.91 and 0.93 eV off (root mean square). Half of the valence offsets were within 0.38 eV, but 19 missed by over 1 eV, and the worst by 3.9 eV. Sorted afterwards, those with a face that is said to be made neutral by a partly filled plane, or with a warning of a field, did no better than predicting no change, and those with a gap of over 6 eV were about 1.2 eV off. The work and the dipole are unchecked. About a fifth of the library was added after this comparison: most of its magnets, ordered alloys and semimetals, every crystal of over 24 atoms, and those with Pr, Nd or a noble gas.", "properties": {"valence offset": {"bar": "missed, with a mean error in a change of 0.92 eV, against a bar of 0.35 and 1.76 for predicting no change", "least_change_taken_as_resolved": "0.95 eV"}, "conduction offset": {"bar": "missed, with a mean error in a change of 0.70 eV, against a bar of 0.35 and 1.42 for predicting no change", "least_change_taken_as_resolved": "0.95 eV"}}}, "known_limit": "Our DFT code often warns that a k-mesh, which is shifted off Γ, lacks the crystal's symmetry. For 107 bulk crystals with that warning, the HSE06 gaps were within 0.1 eV of VASP's. Its effect on the slabs is untested.", "warnings": ["Nothing tests whether the two crystals would react, or whether this interface could be grown. Other faces, endings or oxygen contents can give very different values."], "substrate": {"formula": "Te", "space_group": "P3_121", "lattice_lengths_A": [4.467, 4.467, 5.95], "face": "(10-10)", "cells_in_the_ending": 1, "outer_planes_before_relaxing": "Te, Te at 1.0 Å, Te at 2.1 Å", "hse06_gap_eV": 0.41, "spin_orbit_coupling_included": true, "bare_ionisation_energy_eV": 4.7, "bare_electron_affinity_eV": 4.29}, "film": {"formula": "CdSe", "space_group": "F-43m", "lattice_lengths_A": [6.111, 6.111, 6.111], "face": "(110)", "cells_in_the_ending": 1, "outer_planes_before_relaxing": "CdSe, CdSe at 2.2 Å", "hse06_gap_eV": 1.39, "spin_orbit_coupling_included": true, "bare_ionisation_energy_eV": 6.15, "bare_electron_affinity_eV": 4.76}, "fit": "1 cell of CdSe(110) on 1 of Te(10-10), with [1-10] along [1-210], in 26.6 Å² and 40 atoms; the film is strained by +3.4% and −2.6% in the plane and +0.2% along its normal", "values": {"valence_offset_eV": -0.85, "conduction_offset_eV": 0.13, "work_of_separation_J_per_m2": 0.44, "shortest_distance_across_A": 3.18, "interface_dipole_eV": 0.59, "alignment": "between types I and II, as the two conduction edges are nearly level"}, "standard_errors": {}, "definitions": {"valence_offset_eV": "The film's valence edge less the substrate's.", "conduction_offset_eV": "The film's conduction edge less the substrate's.", "work_of_separation_J_per_m2": "The energy to part the interface into two relaxed slabs, with the film still strained.", "shortest_distance_across_A": "The shortest distance between an atom of the substrate and one of the film.", "interface_dipole_eV": "How far joining raises the film's levels against the substrate's, from where a common vacuum level puts them."}, "search": ["the learned potential PET-MAD, with D3's dispersion, relaxed 32 placings, and has a work of separation of 0.45 J/m² for this one", "Te ends, before relaxing and in one cell of its face, in Te, Te at 1.0 Å, Te at 2.1 Å", "CdSe ends, before relaxing and in one cell of its face, in CdSe, CdSe at 2.2 Å"], "other_endings": [], "bonding": "shortest distance across 3.18 Å (Cd–Te, the film's atom first); contacts within 1.17 times their covalent radii and 0.7 Å of both atoms' shortest: Cd–Te 3.8 per nm² at 3.18 Å", "structure": {"cell_A": [[4.467, 0.0, 0.0], [0.0, 5.95, 0.0], [0.0, 0.0, 60.48]], "symbols": "Te Te Te Te Te Te Te Te Te Te Te Te Te Te Te Te Te Te Cd Se Cd Se Cd Se Cd Se Cd Se Cd Se Cd Se Cd Se Cd Se Cd Se Cd Se", "substrate_atoms": 18, "positions_from_the_learned_potential_A": [[2.75, 5.84, 7.55], [1.07, 1.9, 8.46], [2.82, 3.88, 9.58], [0.57, 5.94, 11.47], [3.28, 1.98, 12.49], [0.59, 3.97, 13.51], [2.83, 0.0, 15.33], [1.05, 1.98, 16.35], [2.83, 3.97, 17.38], [0.59, 0.0, 19.2], [3.28, 1.98, 20.22], [0.59, 3.97, 21.25], [2.83, 0.0, 23.06], [1.05, 1.98, 24.09], [2.8, 3.98, 25.12], [0.54, 0.09, 26.99], [3.27, 2.04, 27.99], [0.47, 4.04, 29.05], [3.52, 5.89, 52.24], [1.29, 1.08, 52.93], [1.29, 2.45, 50.69], [3.52, 3.9, 50.55], [3.52, 5.44, 48.39], [1.28, 0.95, 48.46], [1.28, 2.43, 46.27], [3.51, 3.88, 46.27], [3.51, 5.41, 44.1], [1.28, 0.91, 44.1], [1.28, 2.43, 41.94], [3.51, 3.88, 41.94], [3.51, 5.41, 39.77], [1.28, 0.91, 39.77], [1.28, 2.43, 37.61], [3.51, 3.88, 37.61], [3.52, 5.41, 35.45], [1.29, 0.91, 35.44], [1.29, 2.42, 33.26], [3.52, 3.88, 33.29], [3.55, 5.66, 31.36], [1.32, 1.06, 31.02]], "relaxed_positions_A": [[2.75, 5.84, 7.55], [1.07, 1.9, 8.46], [2.82, 3.88, 9.58], [0.57, 5.94, 11.47], [3.28, 1.98, 12.49], [0.59, 3.97, 13.51], [2.83, 0.0, 15.33], [1.05, 1.98, 16.35], [2.83, 3.97, 17.38], [0.59, 0.0, 19.2], [3.28, 1.98, 20.22], [0.59, 3.97, 21.25], [2.83, 0.0, 23.06], [1.05, 1.98, 24.09], [2.81, 3.97, 25.13], [0.54, 0.06, 26.96], [3.26, 2.02, 27.94], [0.46, 4.02, 29.02], [3.53, 5.89, 52.23], [1.3, 1.08, 52.92], [1.29, 2.45, 50.68], [3.53, 3.9, 50.54], [3.53, 5.44, 48.38], [1.29, 0.95, 48.45], [1.29, 2.43, 46.26], [3.52, 3.88, 46.26], [3.52, 5.41, 44.09], [1.29, 0.91, 44.09], [1.29, 2.43, 41.93], [3.52, 3.88, 41.93], [3.52, 5.41, 39.76], [1.29, 0.91, 39.76], [1.29, 2.43, 37.6], [3.52, 3.88, 37.6], [3.52, 5.42, 35.45], [1.29, 0.91, 35.43], [1.3, 2.42, 33.25], [3.53, 3.88, 33.28], [3.55, 5.68, 31.36], [1.32, 1.06, 31.01]], "largest_force_eV_per_A": 0.019}, "run_times": ["structure search with the learned potential PET-MAD and D3 (40 atoms): 76 s on 16 vCPUs (AMD EPYC).", "r²SCAN+rVV10 potentials and edges of a bulk crystal in our DFT code, 2 runs (2 to 3 atoms): 4 to 6 s each on 16 vCPUs (AMD EPYC, Intel Xeon).", "HSE06 band edges of a bulk crystal in our DFT code, 2 runs (2 to 3 atoms): 7 to 11 s each on 16 vCPUs (AMD EPYC, Intel Xeon).", "r²SCAN+rVV10 relaxation of a slab in our DFT code, 3 runs (18 to 40 atoms): 16 to 107 s each on 16 vCPUs (AMD EPYC, Intel Xeon).", "r²SCAN+rVV10 single point of a slab in our DFT code, 3 runs (18 to 40 atoms): 25 to 95 s each on 16 vCPUs (Intel Xeon)."]}